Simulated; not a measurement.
{"series": "Solutes and the host's own atoms diffusing along the Σ9 (221)[1-10] symmetric tilt boundary of Pt (fcc)", "what_changes": "the moving element", "about": "These values are gathered from the members' own records, and the series may have further members that aren't given here. A pair of members is compared in the methods that have both. The methods disagree on it if two put it in opposite orders, each by more than any stated margin, and it's otherwise too close to tell if one is within that margin. Signs are counted likewise. A percentage is null where the mean size is within the margin. Agreement between methods doesn't show that they're right.", "quantities": [{"quantity": "activation energy in the easiest direction, in eV", "methods_and_checks": ["Each activation energy counts from the lowest state in its own cell, so a boundary that binds the mover can have a higher one than the crystal and still carry more. H, B, C, N and O were made to travel only as interstitials. This sort missed its lab check, of activation energies in metals. Differences between guests in one metal were off by 0.41 eV, or 148% of their measured size. Differences between metals' self-diffusion were off by 0.50 eV, or 54% of their measured size. Most guests' measurements are of the triple product, which includes segregation, and were compared with the route's top over the guest in the perfect crystal. The median of three of our higher-energy boundaries stood for a polycrystal. Each was taken in its easiest direction, though a real polycrystal needs the harder ones too."], "members": [{"member": "Ti"}, {"member": "Pt's own atoms"}]}, {"quantity": "activation energy in the easiest direction less the perfect crystal's, in eV", "methods_and_checks": ["Each activation energy counts from the lowest state in its own cell, so a boundary that binds the mover can have a higher one than the crystal and still carry more. H, B, C, N and O were made to travel only as interstitials. This sort missed its lab check, of activation energies in metals. Differences between guests in one metal were off by 0.41 eV, or 148% of their measured size. Differences between metals' self-diffusion were off by 0.50 eV, or 54% of their measured size. Most guests' measurements are of the triple product, which includes segregation, and were compared with the route's top over the guest in the perfect crystal. The median of three of our higher-energy boundaries stood for a polycrystal. Each was taken in its easiest direction, though a real polycrystal needs the harder ones too."], "members": [{"member": "Ti"}, {"member": "Pt's own atoms"}]}]}